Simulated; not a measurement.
{"material": "R-3m RbSmS₂(10-14) on Pnma SnSe(100)", "family": "junctions of semiconductors and insulators", "design": {"substrate": "SnSe", "film": "RbSmS2", "fit": 1}, "method": "One abrupt interface between two stoichiometric slabs in vacuum, at 0 K, with the film strained to the substrate. Indices are on the axes of each space group's standard setting. Each crystal was relaxed beforehand in r²SCAN+rVV10 in VASP. The learned potential PET-MAD ranked its faces and endings, and with D3 chose the arrangement, and but for magnetic metals and some other magnets set the film's thinning and inner displacements and each slab's far face, which DFT holds as they are. r²SCAN+rVV10 in our DFT code (PAW, 480 eV, dipole correction) relaxed up to 6 Å on each side of the interface, and the same atoms of each slab alone, for up to three pairs of endings. The values are those of the pair with the highest work of separation less the cost of its two cuts, which is the potential's less what the bare slabs gain in DFT. Band edges are those of the unstrained bulk crystals in HSE06, plus any spin–orbit shift from r²SCAN in VASP, lined up by the atoms' potentials in each slab's middle, and followed to the interface along any field there.", "check_against_measurements": {"summary": "The valence offsets were compared with published measurements on 103 pairs, whatever face was measured, and the conduction offsets on 40, many of them derived from measured gaps. They were 0.91 and 0.93 eV off (root mean square). Half of the valence offsets were within 0.38 eV, but 19 missed by over 1 eV, and the worst by 3.9 eV. Sorted afterwards, those with a face that is said to be made neutral by a partly filled plane, or with a warning of a field, did no better than predicting no change, and those with a gap of over 6 eV were about 1.2 eV off. The work and the dipole are unchecked. About a fifth of the library was added after this comparison: most of its magnets, ordered alloys and semimetals, every crystal of over 24 atoms, and those with Pr, Nd or a noble gas.", "properties": {"valence offset": {"bar": "missed, with a mean error in a change of 0.92 eV, against a bar of 0.35 and 1.76 for predicting no change", "least_change_taken_as_resolved": "0.95 eV"}, "conduction offset": {"bar": "missed, with a mean error in a change of 0.70 eV, against a bar of 0.35 and 1.42 for predicting no change", "least_change_taken_as_resolved": "0.95 eV"}}}, "known_limit": "Where our DFT code holds a lanthanide's 4f shell in the core, it uses pslibrary's PAW files with an added f projector. That projector was set by agreement with VASP, so a repeat in VASP isn't wholly independent.", "warnings": ["The 4f electrons of Sm are held in the core, as for a trivalent atom, by pslibrary's PAW files with an added f projector that was set by agreement with VASP.", "Nothing tests how far the two crystals would react in time, or whether this interface could be grown. Other faces, endings or oxygen contents can give very different values."], "substrate": {"formula": "SnSe", "space_group": "Pnma", "lattice_lengths_A": [11.486, 4.112, 4.608], "face": "(100)", "cells_in_the_ending": 1, "outer_planes_before_relaxing": "Sn, Se at 0.3 Å, Se at 2.7 Å", "on_the_relaxed_bare_face": "each element's outermost atom lies at a depth of 0.0 Å for Sn and 0.3 Å for Se", "hse06_gap_eV": 0.98, "r2scan_rvv10_gap_without_spin_orbit_coupling_eV": 0.84, "spin_orbit_coupling_included": true, "bare_ionisation_energy_eV": 4.72, "bare_electron_affinity_eV": 3.74}, "film": {"formula": "RbSmS2", "space_group": "R-3m", "lattice_lengths_A": [4.138, 4.138, 22.897], "face": "(10-14)", "cells_in_the_ending": 1, "outer_planes_before_relaxing": "RbSmS, S at 0.4 Å", "on_the_relaxed_bare_face": "each element's outermost atom lies at a depth of 0.0 Å for Rb, 0.0 Å for S and 0.4 Å for Sm", "note": "The lattice lengths are the unstrained crystal's, and the bare levels the strained film's.", "hse06_gap_eV": 3.09, "r2scan_rvv10_gap_without_spin_orbit_coupling_eV": 2.55, "spin_orbit_coupling_included": true, "bare_ionisation_energy_eV": 5.18, "bare_electron_affinity_eV": 2.09}, "fit": "1 cell of RbSmS₂(10-14) on 2 of SnSe(100), with [1-210] along [010], in 37.9 Å² and 56 atoms; the film is strained by +2.4% and −0.6% in the plane and −0.1% along its normal", "values": {"valence_offset_eV": -1.33, "conduction_offset_eV": 0.78, "work_of_separation_J_per_m2": 0.52, "shortest_distance_across_A": 2.88, "interface_dipole_eV": -0.87, "alignment": "straddling (type I), with the lower conduction edge in SnSe and the higher valence edge in SnSe"}, "standard_errors": {}, "definitions": {"valence_offset_eV": "The film's valence edge less the substrate's.", "conduction_offset_eV": "The film's conduction edge less the substrate's.", "work_of_separation_J_per_m2": "The energy to part the interface into two relaxed slabs, with the film still strained.", "shortest_distance_across_A": "The shortest distance between an atom of the substrate and one of the film.", "interface_dipole_eV": "How far joining raises the film's levels against the substrate's, from where a common vacuum level puts them."}, "search": ["the learned potential PET-MAD, with D3's dispersion, relaxed 32 placings, and has a work of separation of 0.54 J/m² for this one", "SnSe ends, before relaxing and in one cell of its face, in Sn, Se at 0.3 Å, Se at 2.7 Å", "RbSmS₂ ends, before relaxing and in one cell of its face, in RbSmS, S at 0.4 Å", "the potential has no spin, and was given Y in place of Sm"], "other_endings": [], "bonding": "shortest distance across 2.88 Å (S–Sn, the film's atom first); contacts within 1.17 times their covalent radii and 0.7 Å of both atoms' shortest: Sm–Se 2.6 per nm² at 3.23 Å, Rb–Se 2.6 per nm² at 3.32 Å", "structure": {"cell_A": [[4.112, 0.0, 0.0], [0.0, 9.216, 0.0], [0.0, 0.0, 51.84]], "symbols": "Sn Se Se Sn Sn Se Se Sn Sn Se Se Sn Sn Se Se Sn Sn Se Se Sn Sn Se Se Sn Sn Se Se Sn Sn Se Se Sn S Rb Sm S S Rb Sm S S Rb Sm S S Rb Sm S S Rb Sm S S Rb Sm S", "substrate_atoms": 32, "positions_from_the_learned_potential_A": [[3.07, 4.13, 6.69], [1.01, 2.27, 6.99], [3.07, 4.58, 9.39], [1.01, 1.81, 9.69], [3.08, 2.87, 12.45], [1.03, 0.09, 12.79], [3.08, 2.39, 15.17], [1.03, 0.56, 15.51], [3.08, 4.04, 18.19], [1.03, 2.22, 18.53], [3.08, 4.52, 20.92], [1.03, 1.74, 21.25], [3.1, 3.12, 23.85], [1.04, 0.28, 24.39], [3.1, 2.56, 27.08], [1.05, 0.67, 27.13], [3.07, 8.73, 6.69], [1.01, 6.88, 6.99], [3.07, 9.18, 9.39], [1.01, 6.42, 9.69], [3.08, 7.48, 12.45], [1.03, 4.7, 12.79], [3.08, 7.0, 15.17], [1.03, 5.17, 15.51], [3.08, 8.65, 18.19], [1.03, 6.82, 18.53], [3.08, 9.13, 20.92], [1.03, 6.35, 21.25], [3.1, 7.65, 24.1], [1.04, 4.89, 24.13], [3.1, 7.07, 26.82], [1.05, 5.16, 27.06], [3.11, 1.04, 45.14], [1.05, 7.43, 45.15], [1.05, 2.77, 44.72], [3.11, 4.69, 44.75], [1.05, 2.91, 42.1], [3.11, 0.13, 42.02], [3.11, 4.83, 42.0], [1.05, 6.68, 41.82], [3.11, 4.85, 39.22], [1.05, 2.08, 39.04], [1.05, 6.69, 39.04], [3.11, 8.52, 38.87], [1.05, 6.79, 36.18], [3.11, 4.02, 36.01], [3.11, 8.63, 36.0], [1.05, 1.25, 35.83], [3.11, 8.65, 33.24], [1.04, 5.95, 33.02], [1.05, 1.3, 33.07], [3.1, 3.2, 32.86], [1.05, 1.34, 30.34], [3.11, 7.91, 29.99], [3.1, 3.18, 30.14], [1.05, 5.03, 29.89]], "relaxed_positions_A": [[3.07, 4.13, 6.69], [1.01, 2.27, 6.99], [3.07, 4.58, 9.39], [1.01, 1.81, 9.69], [3.08, 2.87, 12.45], [1.03, 0.09, 12.79], [3.08, 2.39, 15.17], [1.03, 0.56, 15.51], [3.08, 4.04, 18.19], [1.03, 2.22, 18.53], [3.08, 4.52, 20.92], [1.03, 1.74, 21.25], [3.1, 3.02, 23.9], [1.04, 0.22, 24.36], [3.1, 2.52, 26.97], [1.04, 0.62, 27.09], [3.07, 8.73, 6.69], [1.01, 6.88, 6.99], [3.07, 9.18, 9.39], [1.01, 6.42, 9.69], [3.08, 7.48, 12.45], [1.03, 4.7, 12.79], [3.08, 7.0, 15.17], [1.03, 5.17, 15.51], [3.08, 8.65, 18.19], [1.03, 6.82, 18.53], [3.08, 9.13, 20.92], [1.03, 6.35, 21.25], [3.1, 7.58, 24.04], [1.04, 4.82, 24.1], [3.1, 7.03, 26.74], [1.04, 5.14, 26.99], [3.1, 0.97, 45.21], [1.05, 7.36, 45.23], [1.05, 2.7, 44.8], [3.1, 4.62, 44.82], [1.05, 2.84, 42.17], [3.1, 0.06, 42.09], [3.1, 4.76, 42.07], [1.05, 6.61, 41.9], [3.1, 4.78, 39.29], [1.05, 2.0, 39.11], [1.05, 6.61, 39.11], [3.11, 8.45, 38.94], [1.05, 6.72, 36.25], [3.1, 3.95, 36.08], [3.1, 8.56, 36.07], [1.05, 1.18, 35.9], [3.1, 8.58, 33.24], [1.05, 5.94, 33.05], [1.05, 1.28, 33.07], [3.1, 3.23, 32.89], [1.05, 1.34, 30.29], [3.11, 7.91, 29.94], [3.1, 3.24, 30.11], [1.05, 5.15, 29.87]], "largest_force_eV_per_A": 0.052}, "notes_on_the_results": {"warnings": ["In the slab of RbSmS₂, the elements' potentials have shifted from the bulk's by amounts that differ by 0.54 eV, and their mean places its edges."]}, "run_times": ["structure search with the learned potential PET-MAD and D3 (56 atoms): 76 s on 16 vCPUs (AMD EPYC).", "r²SCAN+rVV10 potentials and edges of a bulk crystal in our DFT code, 2 runs (4 to 8 atoms): 11 to 18 s each on 16 vCPUs (AMD EPYC).", "HSE06 band edges of a bulk crystal in our DFT code (8 atoms): 15 s on 16 vCPUs (AMD EPYC).", "HSE06 band edges of a bulk crystal in our DFT code (4 atoms): 29 s on 16 vCPUs (AMD EPYC).", "r²SCAN+rVV10 relaxation of a slab in our DFT code, 3 runs (24 to 56 atoms): 52 to 124 s each on 16 vCPUs (Intel Xeon).", "r²SCAN+rVV10 single point of a slab in our DFT code, 3 runs (24 to 56 atoms): 17 to 55 s each on 16 vCPUs (Intel Xeon)."]}